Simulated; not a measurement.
{"formula": "Fr2TlCl3", "space_group": "R-3c", "property": "orbital make-up of the electronic states", "method": {"name": "r²SCAN+rVV10, with Löwdin's projections of the states", "program": "our DFT code", "known_error": "In our tests on 61 crystals, our DFT code and VASP agreed within 0.05 eV on a centre and 1 point on a share nine times in ten, but another choice of orbitals often changes a share by 10 to 60% of itself, and typically moves a centre by 0.1 eV, or by 0.3 for an early metal's d and 0.7 for a metal's p."}, "notes": ["Our DFT code projects the states on free atoms' orbitals, made orthogonal by Löwdin's method, and our own script averages over energy, so counts and shares are approximate.", "A shell's centre is the mean energy of the middle 80% of its filled states, over all its element's atoms, and its marks are the means around their 10% and 90% points. Its count includes its share of the bonds, so a formally empty shell has one too.", "Energies are from the valence-band top, and states are counted down to −17 eV. A shell may have gaps between its marks, so its centre is a mean and needn't be a level. Weight in a distant band can pull a mark far out, and the centre too.", "The shares of the highest filled and the lowest empty state are means over any states that are degenerate with them. Those within 0.3 eV can differ, since a flatter band nearby can outweigh that state.", "The rest of the states lies in shells that aren't named, such as most elements' outer s, or in no orbital, as between the atoms. Most metals' empty p shells aren't projected on, so their neighbours' counts and shares take in part of that weight.", "These states are calculated without spin–orbit coupling, which would split Tl 6p.", "The remaining notes are on the crystal's structure and ground state.", "Nearly all the compounds of Fr from which the hull is built are copies of like elements' compounds, so a missing competing phase is likelier than usual.", "Without spin–orbit coupling, the gap in r²SCAN+rVV10 of a halide of Tl or Pb is typically about 10% too narrow.", "With spin–orbit coupling a gap in r²SCAN+rVV10 is usually too narrow, so it needn't be nearer the real one than the gap without."], "values": {"filled_shells": {"Tl 6s": {"electrons_per_atom": 1.9, "centre_eV": -3.57, "lower_mark_eV": -4.4, "upper_mark_eV": -0.5}, "Tl 6p": {"electrons_per_atom": 0.7, "centre_eV": null, "lower_mark_eV": null, "upper_mark_eV": -1.3}, "Cl 3p": {"electrons_per_atom": 5.7, "centre_eV": -1.42, "lower_mark_eV": -2.4, "upper_mark_eV": -0.9}}, "shares_within_0.3_eV_of_the_valence_band_top_percent": {"Cl 3p": 69, "Tl 6s": 28, "Tl 6p": 2, "the rest": 1}, "shares_within_0.3_eV_of_the_conduction_band_bottom_percent": {"Tl 6p": 75, "Cl 3p": 4, "the rest": 21}, "shares_of_the_highest_filled_state_percent": {"Cl 3p": 70, "Tl 6s": 29, "the rest": 1}, "shares_of_the_lowest_empty_state_percent": {"Tl 6p": 72, "Cl 3p": 3, "the rest": 25}}, "structure": {"cell": {"a": 7.992, "c": 25.463}, "sites": [["Fr", "12c", 0, 0, 0.1727], ["Tl", "6b", 0, 0, 0], ["Cl", "18e", 0.371, 0, 0.25]], "relaxed_in": "r²SCAN+rVV10", "starting_structure": "a guess, made by putting other elements into another crystal's structure, with its cell estimated from like compounds, by learned potentials and a fit to DFT's volumes"}, "ground_state": {"method": "r²SCAN+rVV10", "program": "our DFT code", "energy_above_hull_meV_per_atom": 82, "magnetic_order": "none"}, "notes_on_the_results": {"notes": ["Part of Tl 6p lies far down, among the s bands, which pull its lower mark down to −13.7 eV, and can pull its centre too, which comes out at −3.81 eV, so neither is given as a value."]}, "run_times": {"this_property": ["Our DFT code, r²SCAN+rVV10 single point with density of states (12 atoms, 4×4×4 k-mesh, 9×9×9 k-mesh for the density of states): 39 s on 16 vCPUs (Intel Xeon)."]}}